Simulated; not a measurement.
{"formula": "ScAlSe3", "space_group": "Pnma", "property": "Bader charges", "method": {"name": "r²SCAN+rVV10, with Bader's analysis of the density", "program": "our DFT code", "known_error": "In our tests on over 100 crystals, our DFT code's and VASP's mean charges of an element differed by 0.01 e in the median, and by about 0.3 e at most, in perchlorates, where our DFT code's match a calculation with all the electrons."}, "notes": ["Sites are numbered by element in the order of the structure's list, and are given only where an element's atoms differ by 0.05 e or more.", "A Bader charge is not an oxidation state: in a salt it's usually smaller, and in an alloy it also counts how the atoms share the space.", "Our own script averages the atoms' charges, and gives any maximum of the density on a bond between two like atoms of a non-metal or metalloid to those atoms.", "The remaining notes are on the crystal's structure and ground state.", "The gap in r²SCAN+rVV10 is typically 20 to 30% too narrow, by our tests."], "structure": {"cell": {"a": 10.479, "b": 3.844, "c": 12.777}, "sites": [["Sc", "4c", 0.1006, 0.25, 0.1159], ["Al", "4c", 0.2741, 0.25, 0.7989], ["Se", "4c", 0.0847, 0.25, 0.9016], ["Se", "4c", 0.0922, 0.25, 0.3306], ["Se", "4c", 0.2252, 0.25, 0.6172]], "relaxed_in": "r²SCAN+rVV10", "starting_structure": "a guess, made by putting other elements into another crystal's structure, and relaxing or resizing it with learned potentials"}, "values": {"mean_charges_e": {"Sc": 1.81, "Al": 2.23, "Se": -1.34}, "charges_of_unlike_sites_e": {"Se1": -1.36, "Se2": -1.39, "Se3": -1.28}, "mean_basin_volumes_Å3": {"Sc": 10.7, "Al": 6.2, "Se": 36.9}}, "ground_state": {"method": "r²SCAN+rVV10", "program": "our DFT code", "energy_above_hull_meV_per_atom": 0, "magnetic_order": "none"}, "notes_on_the_results": {"notes": ["The remaining notes are on the crystal's structure and ground state.", "An estimate puts this formula's other structure higher. It rests on a stored DFT result in our DFT code's r²SCAN, shifted by a fit to the scale of our DFT code's r²SCAN+rVV10. Only the shift depends on a structure that a learned potential relaxed."]}, "run_times": {"this_property": ["Our DFT code, r²SCAN+rVV10 single point with Bader charges (20 atoms, 84 k-points): 22 s on 16 vCPUs (AMD EPYC)."]}}